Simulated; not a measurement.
{"formula": "AgAsO4", "space_group": "C2/c", "property": "orbital make-up of the electronic states", "method": {"name": "r²SCAN, with Löwdin's projections of the states", "program": "our DFT code", "known_error": "In our tests on 61 crystals, our DFT code and VASP agreed within 0.05 eV on a centre and 1 point on a share nine times in ten, but another choice of orbitals often changes a share by 10 to 60% of itself, and typically moves a centre by 0.1 eV, or by 0.3 for an early metal's d and 0.7 for a metal's p."}, "notes": ["Our DFT code projects the states on free atoms' orbitals, made orthogonal by Löwdin's method, and our own script averages over energy, so counts and shares are approximate.", "A shell's centre is the mean energy of the middle 80% of its filled states, over all its element's atoms, and its marks are the means around their 10% and 90% points. Its count includes its share of the bonds, so a formally empty shell has one too.", "What a shell has below the lowest energy that is counted, as in the 2s bands of N, O and F, is left out, so its count can be short.", "Energies are from the valence-band top, and states are counted down to −12 eV, or −17 for As 4s. A shell may have gaps between its marks, so its centre is a mean and needn't be a level. Weight in a distant band can pull a mark far out, and the centre too.", "The shares of the highest filled and the lowest empty state are means over any states that are degenerate with them. Those within 0.3 eV can differ, since a flatter band nearby can outweigh that state.", "The rest of the states lies in shells that aren't named, such as most elements' outer s, or in no orbital, as between the atoms. Most metals' empty p shells aren't projected on, so their neighbours' counts and shares take in part of that weight.", "The remaining notes are on the crystal's structure and ground state.", "In our tests on oxides and fluorides of Cu or Ag that is beyond divalent, the gap in r²SCAN was typically 45 to 65% narrower than HSE06's, which may itself be too wide."], "structure": {"cell": {"a": 8.076, "b": 5.848, "c": 7.663, "beta": 96.52}, "sites": [["Ag", "4c", 0.25, 0.25, 0], ["As", "4e", 0, 0.0721, 0.25], ["O", "8f", 0.0197, 0.2355, 0.0696], ["O", "8f", 0.1817, 0.0764, 0.7803]], "relaxed_in": "r²SCAN", "starting_structure": "a guess, made by putting other elements into another crystal's structure, and relaxing or resizing it with learned potentials"}, "values": {"filled_shells": {"Ag 4d": {"electrons_per_atom": 9.0, "centre_eV": -3.53, "lower_mark_eV": -5.9, "upper_mark_eV": -1.2}, "As 4s": {"electrons_per_atom": 0.5, "centre_eV": -8.48, "lower_mark_eV": -8.9, "upper_mark_eV": -5.4}, "As 4p": {"electrons_per_atom": 1.2, "centre_eV": -4.52, "lower_mark_eV": -6.3, "upper_mark_eV": -2.0}, "O 2p": {"electrons_per_atom": 4.9, "centre_eV": -2.45, "lower_mark_eV": -6.2, "upper_mark_eV": -0.4}}, "shares_within_0.3_eV_of_the_valence_band_top_percent": {"O 2p": 85, "Ag 4d": 13, "the rest": 1}, "shares_within_0.3_eV_of_the_conduction_band_bottom_percent": {"O 2p": 56, "Ag 4d": 36, "As 4p": 2, "As 4s": 1, "the rest": 5}, "shares_of_the_highest_filled_state_percent": {"O 2p": 84, "Ag 4d": 15, "the rest": 1}, "shares_of_the_lowest_empty_state_percent": {"O 2p": 53, "Ag 4d": 37, "As 4p": 4, "the rest": 6}}, "ground_state": {"method": "r²SCAN", "program": "our DFT code", "energy_above_hull_meV_per_atom": 75, "magnetic_order": "none"}, "run_times": {"this_property": ["Our DFT code, r²SCAN single point with density of states (12 atoms, 144 k-points, 1,152-point k-mesh for the density of states): 54 s on 16 vCPUs (Intel Xeon)."]}}